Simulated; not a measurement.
{"formula": "Cm2Br5", "space_group": "P2_1/m", "property": "orbital make-up of the electronic states", "method": {"name": "r²SCAN+rVV10, with Löwdin's projections of the states", "program": "our DFT code", "known_error": "In our tests on 61 crystals, our DFT code and VASP agreed within 0.05 eV on a centre and 1 point on a share nine times in ten, but another choice of orbitals often changes a share by 10 to 60% of itself, and typically moves a centre by 0.1 eV, or by 0.3 for an early metal's d and 0.7 for a metal's p."}, "notes": ["Our DFT code projects the states on free atoms' orbitals, made orthogonal by Löwdin's method, and our own script averages over energy, so counts and shares are approximate.", "A shell's centre is the mean energy of the middle 80% of its filled states, over all its element's atoms, and its marks are the means around their 10% and 90% points. Its count includes its share of the bonds, so a formally empty shell has one too.", "Energies are from the valence-band top, and states are counted down to −12 eV, or −17 for Cm 6d and Br 4p. A shell may have gaps between its marks, so its centre is a mean and needn't be a level. Weight in a distant band can pull a mark far out, and the centre too.", "In reality the 5f states of Cm are much changed by spin–orbit coupling and by correlation, which are left out, so their figures are only a rough guide.", "The shares of the highest filled and the lowest empty state are means over any states that are degenerate with them. Those within 0.3 eV can differ, since a flatter band nearby can outweigh that state.", "The rest of the states lies in shells that aren't named, such as most elements' outer s, or in no orbital, as between the atoms. Most metals' empty p shells aren't projected on, so their neighbours' counts and shares take in part of that weight.", "The d shell of Cm is wide enough to take in part of the neighbours' states, so its weight in the filled states can be too high.", "These states are calculated without spin–orbit coupling, which would split Br 4p, and could mix or swap the make-up of the band edges.", "The remaining notes are on the crystal's structure and ground state.", "Nearly all the compounds of Cm from which the hull is built are copies of like elements' compounds, so a missing competing phase is likelier than usual.", "A non-collinear magnetic order, of which none was calculated, may be lower.", "The ground state's band edges weren't searched for again with spin–orbit coupling, so its gap with that may be too wide. The ground state's two gaps alone don't show whether spin–orbit coupling has inverted the bands.", "With spin–orbit coupling a gap in r²SCAN+rVV10 is usually too narrow, unless the bands are inverted, so it needn't be nearer the real one than the gap without.", "r²SCAN+rVV10 can choose the wrong magnetic order, or give one to a crystal that really has none."], "caution": "The crystal's structure or ground state is in some doubt; see the notes after the results.", "structure": {"cell": {"a": 7.867, "b": 4.051, "c": 13.161, "beta": 89.96}, "sites": [["Cm", "2e", 0.0799, 0.25, 0.3409], ["Cm", "2e", 0.59, 0.25, 0.8415], ["Br", "2e", 0.145, 0.25, 0.1169], ["Br", "2e", 0.1596, 0.25, 0.7258], ["Br", "2e", 0.4545, 0.25, 0.3197], ["Br", "2e", 0.6444, 0.25, 0.0727], ["Br", "2e", 0.8084, 0.25, 0.5089]], "relaxed_in": "r²SCAN+rVV10", "starting_structure": "a guess, made by putting other elements into another crystal's structure, with its cell estimated from like compounds, by learned potentials and a fit to DFT's volumes"}, "values": {"filled_shells": {"Cm 6d": {"electrons_per_atom": 2.0, "centre_eV": null, "lower_mark_eV": null, "upper_mark_eV": -0.2}, "Cm 5f": {"electrons_per_atom": 7.1, "centre_eV": -4.59, "lower_mark_eV": -5.2, "upper_mark_eV": -3.9}, "Br 4p": {"electrons_per_atom": 5.3, "centre_eV": -4.56, "lower_mark_eV": -6.0, "upper_mark_eV": -3.3}}, "shares_within_0.3_eV_of_the_valence_band_top_percent": {"Cm 6d": 75, "Br 4p": 14, "Cm 5f": 1, "the rest": 9}, "shares_within_0.3_eV_of_the_conduction_band_bottom_percent": {"Cm 5f": 95, "Cm 6d": 2, "Br 4p": 1, "the rest": 2}, "shares_of_the_highest_filled_state_percent": {"Cm 6d": 77, "Br 4p": 14, "Cm 5f": 2, "the rest": 7}, "shares_of_the_lowest_empty_state_percent": {"Cm 5f": 98, "the rest": 2}}, "ground_state": {"method": "r²SCAN+rVV10", "program": "our DFT code", "energy_above_hull_meV_per_atom": 0, "magnetic_order": "antiferromagnetic"}, "notes_on_the_results": {"notes": ["Part of Cm 6d lies far down, among the s bands, which pull its lower mark down to −15.2 eV, and can pull its centre too, which comes out at −5.18 eV, so neither is given as a value.", "The remaining notes are on the crystal's structure and ground state.", "In r²SCAN+rVV10, a gap as narrow as this crystal's is often half the real one, or less."]}, "run_times": {"this_property": ["Our DFT code, r²SCAN+rVV10 single point with density of states (28 atoms, 84 k-points, 294-point k-mesh for the density of states, spin-polarised): 4.0 min on 16 vCPUs (Intel Xeon)."]}}